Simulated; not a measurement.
{"film": "amorphous In–Ga–Zn oxide (In:Ga:Zn = 3:2:1)", "defect": "one H in an oxygen vacancy", "series": "Single H atoms in oxygen vacancies in amorphous In–Ga–Zn oxide (In:Ga:Zn = 3:2:1), from site to site", "method": "Plane-wave PAW DFT in our DFT code, at the one k-point (¼, ¼, ¼) and at the film's own fixed lattice. r²SCAN found the structures, with the middle of a smooth cutoff at 330 eV in the searches and then at 540 eV. HSE06, DD-PBE0 and HISS are single points at those structures, at 510 eV. DD-PBE0 has 1/ε∞ = 0.267 of exact exchange, by the film's calculated ε∞, and HISS is a double range-separated hybrid. An even number of electrons was relaxed without spin, and then tested for a lower magnetic state in r²SCAN, but in the hybrids only at saddles with a narrow gap. \"HSE06, relaxed\" is no single point, but has each structure converged again in HSE06. At each charge DFT relaxed starting structures about the site, and for a full shell that stayed there a learned potential proposed more. The lowest form at the site was taken, which needn't be the lowest in the cell. Where hops were searched, it then settled, step by step, into any lower minimum that it reaches with its electrons kept, either over less than 0.2 eV or, if that minimum is no hop away, by a way no higher than its lowest hop. Values are for the settled form unless they say otherwise. Only forms with the H on metal were searched, and a hydroxyl beside trapped electrons may lie lower. Further electrons count as the defect's if a metal within 4.2 Å of the H has a good share of them, so their trap may be a new bond beside it. Some starts at −1 moved metals or an O by 1 to 3 Å to make room for one, and how fast such a form arises is unknown. The learned potential followed up only the first round of those starts, and only where that gave a new or lower form. A hop moves an O or H by over 1.5 Å to another site, or changes what an H is bonded to. It keeps any trapped electrons at every minimum and saddle on its way, and in r²SCAN has a barrier back of at least 0.15 eV. Its barrier is r²SCAN's highest saddle over the start, with no zero-point energy or correction for images. Where it has several, those within 0.1 eV of that one were tested too, and some lower ones, as where its prefactor is large. Its rate adds the waiting time over any of them that lengthens the wait by a quarter or more in some method. An untested one may still be the slowest. A rate is along that one way, and counts no time in any minimum but the start. A hop's end may fall further. A single hop may be undone, so these aren't the activation energies of diffusion. Climbing-image nudged elastic bands (NEBs) ran towards the likeliest neighbouring minima. A saddle was sought at each hump, and any that converged was relaxed down both sides, until saddles, or NEBs with no hump, joined the two ends, or a few rounds had run. The lowest hops found are given, with each sort of end in turn. Rates are from harmonic transition-state theory with quantum modes and no thermal expansion, times Skodje and Truhlar's tunnelling factor for a parabolic barrier. A prefactor is one saddle's rate divided by exp(−barrier/kT), so it includes the zero-point energy, which the barrier leaves out. Every method's rate has r²SCAN's prefactor, in which any other mode within 15 cm⁻¹ of zero counts as 15. The modes are the whole cell's, at the lower cutoff. Structures and charges are r²SCAN's. In, Ga and Zn count as bonded to O within 2.65, 2.35 and 2.5 Å, and to H within 2.45, 2.2 and 2.25. A bond to O is broken or made if it passes that by 0.15 Å on both sides. Coordinates are in Å from the O, the vacant site, the H or the middle of two H.", "film's_making": "The film is modelled by 8 cubic, periodic and stoichiometric cells of 174 atoms, with no surface and no hydrogen of their own. A learned potential cooled each from a melt, at 10 K/ps from 1,900 to 700 K, at no pressure. r²SCAN relaxed the cells to zero pressure, though a cube keeps a shear stress of about 1 GPa, and aged them: it put a vacancy (neutral, and +2) or a proton at each O, or a hydride beside each metal atom, relaxed, undid that and relaxed again, and kept any form that was over 0.04 eV lower with no O–O or metal–metal bond. A wider search can still find lower ones. A sputtered or ALD film isn't made so, and its structure may differ.", "known_errors": "At 34 sites r²SCAN's search was repeated with twice the effort and another seed. Of their 50 lowest barriers, 37 stayed within 0.05 eV. The rest moved by a median of 24%, and three several-fold, mostly as the defect began in another form. At the full cutoff and with opposite finite differences, 12 hops' r²SCAN prefactors moved by 0.08 of a decade (root mean square; 20%), but the harmonic approximation itself wasn't tested. Converged again in cells eight times as large, in r²SCAN at the lower cutoff, 61 barriers moved by 0.10 eV (root mean square; 12% of their mean), and most where the defect rearranges the film widely. Nine more had saddles whose filled level lay over r²SCAN's conduction edge or within 0.3 eV of it, and at least four of those ionised. Even with their electrons kept at the defect, the nine fell by 25% on average (17% in HSE06 at those structures), and two by over 75%. At the same structures, 31 r²SCAN barriers differed in VASP by 0.05 eV (root mean square; 6%). Against the RPA at the same structures, 36 barriers of defects with H were on average 12% lower in r²SCAN, and 7 to 8% in HSE06 and DD-PBE0, while HISS's scattered by 12%. For 24 of bare vacancies, the root mean square difference was 5% in HSE06 and DD-PBE0, 10% in r²SCAN and 14% in HISS.", "lab_check": "We found no measured barrier or rate that is known to be this defect's, so these values are unchecked. Models of films' anneals and transistors' drift that were built on like calculations have missed their tests against measurements.", "cell": {"atoms": "In36 Ga24 Zn12 O102", "side_Å": 13.07, "film's_density_g/cm³": 6.15}, "site": "cell 7, site 76 (In3), an O that was chosen at random, apart from its cell's others", "charges": [{"charge": "+1", "start": {"vacant_O_site_in_the_perfect_film": {"its_metals_(and_how_many_O_each_has)": "In at 2.08 Å (6 O), In at 2.13 Å (5 O), In at 2.27 Å (6 O)", "Bader_charge_e": -1.27, "electron's_potential_energy_over_the_mean_at_O_eV": 0.18}, "hydrogen_is": "H on metal", "hydrogen": [{"nearest_O_Å": 2.773, "its_metals": "In at 1.80 Å (5 O), In at 2.36 Å (5 O)", "Bader_charge_e": -0.42}]}, "search": "36 relaxations at neighbouring places, 21 NEBs and 24 saddles", "ionising": "It can give electrons to the conduction band, as it becomes a hydroxyl. In r²SCAN the lowest such way found has its top 1.14 eV over the start. That is only an upper bound, and has no rate, since the band lies well over its true edge at this k-point. That way is lower than any hop that was found at this charge, so in r²SCAN it would probably ionise first.", "hops": [{"hop": "H moves among the metals", "saddles_on_the_way": 2, "H_moves_Å": [3.51], "film's_change": {"furthest_move": "O by 1.87 Å", "move_over_0.5_Å": "2 O", "bonds_broken": "3 In–O", "bonds_made": "1 In–O"}, "saddle": {"its_unstable_mode_moves_most": "In", "hydrogen": [{"nearest_O_Å": 2.508, "its_metals": "In at 1.89 Å (5 O), In at 2.44 Å (4 O)", "Bader_charge_e": -0.43}], "atoms_within_3.5_Å_of_the_moving_H_xyz": "H 0.00 0.00 0.00; In -1.39 -1.26 -0.13; In 2.02 0.80 1.13; O -0.44 1.37 -2.06; O -1.29 -1.07 1.98; In -1.40 2.18 -0.50; O 2.42 0.85 -0.85; O 1.88 -1.13 1.83; O -2.81 0.70 0.09; Zn 2.35 -0.93 -1.69; O 1.66 -2.50 -0.75; Ga 0.22 -1.45 2.86; O -1.70 -2.12 -2.02", "imaginary_wavenumber_cm⁻¹": 105}, "end": {"hydrogen_is": "H on metal", "hydrogen": [{"nearest_O_Å": 2.595, "its_metals": "In at 1.77 Å (5 O)", "Bader_charge_e": -0.39}]}, "end_over_the_start_eV": {"r²SCAN": 0.8, "HSE06": 0.67, "DD-PBE0": 0.67, "HISS": 0.6, "HSE06, relaxed": 0.65}, "barrier_eV": {"r²SCAN": 1.21, "HSE06": 1.16, "DD-PBE0": 1.17, "HISS": 1.18, "HSE06, relaxed": 1.15}, "barrier's_range_across_methods": {"eV": 0.07, "percent_of_their_mean": 6}, "repeats": [{"method": "Exact exchange with RPA correlation in our DFT code, on r²SCAN's orbitals, with a screening cutoff of 200 eV and at the same k-point and structures. The program warns of so coarse a mesh, but in one InGaZnO₄ cell a 2×2×2 one moved a level and two barriers by under 0.01 eV (about 1% of a barrier).", "barrier_eV": 1.25}], "zero-point_change_eV": -0.02, "rates": {"100 °C": {"prefactor_THz": 66.0, "log10_of_the_rate_per_second": {"r²SCAN": -2.5, "HSE06": -1.8, "DD-PBE0": -2.0, "HISS": -2.2, "HSE06, relaxed": -1.7}, "range_in_decades": 0.9, "H's_rate_over_D's": 1.2}, "250 °C": {"prefactor_THz": 66.0, "log10_of_the_rate_per_second": {"r²SCAN": 2.1, "HSE06": 2.6, "DD-PBE0": 2.5, "HISS": 2.4, "HSE06, relaxed": 2.8}, "range_in_decades": 0.6, "H's_rate_over_D's": 1.1}, "400 °C": {"prefactor_THz": 65.0, "log10_of_the_rate_per_second": {"r²SCAN": 4.7, "HSE06": 5.1, "DD-PBE0": 5.0, "HISS": 4.9, "HSE06, relaxed": 5.2}, "range_in_decades": 0.5, "H's_rate_over_D's": 1.1}}}, {"hop": "from H on metal to a hydroxyl", "saddles_on_the_way": 2, "H_moves_Å": [2.38], "film's_change": {"furthest_move": "In by 1.35 Å", "move_over_0.5_Å": "2 In", "bonds_broken": "3 In–O", "bonds_made": "1 In–O"}, "saddle": {"its_unstable_mode_moves_most": "H", "hydrogen": [{"nearest_O_Å": 1.474, "its_metals": "In at 2.09 Å (4 O), In at 2.21 Å (5 O)", "Bader_charge_e": -0.09}], "atoms_within_3.5_Å_of_the_moving_H_xyz": "H 0.00 0.00 0.00; O -0.50 -1.34 0.36; In 2.07 0.30 -0.02; In -0.88 1.45 -1.43; O -2.41 0.03 -0.88; Ga 0.76 -2.06 1.53; In -1.37 -1.85 -1.62; O -0.43 -0.12 -2.85; O 2.38 -1.72 0.58; O 2.14 1.27 1.84; In -2.73 -1.12 0.93; O 2.77 0.09 -1.95; O -2.42 0.31 2.44; O 0.99 -1.21 3.12", "imaginary_wavenumber_cm⁻¹": 1272}, "end": {"hydrogen_is": "a hydroxyl", "hydrogen": [{"nearest_O_Å": 0.976, "next_O_Å": 2.33, "between_those_O_Å": 2.69, "nearest_O's_metals": "Ga at 1.89 Å (4 O), In at 2.29 Å (6 O), In at 2.65 Å (6 O)", "Bader_charge_e": 0.52}], "trapped_electrons": {"of_the_highest_filled_level": "In with 5 O has 16% (and gains 0.54 e), In with 4 O has 15% (and gains 0.54 e)", "closest_of_those_metals": "In–In at 3.14 Å, against 3.59 in the perfect film"}}, "end_over_the_start_eV": {"r²SCAN": 0.24, "HSE06": 0.21, "DD-PBE0": 0.24, "HISS": 0.42, "HSE06, relaxed": 0.18}, "barrier_eV": {"r²SCAN": 1.22, "HSE06": 1.32, "DD-PBE0": 1.37, "HISS": 1.62, "HSE06, relaxed": 1.31}, "barrier's_range_across_methods": {"eV": 0.4, "percent_of_their_mean": 30}, "zero-point_change_eV": -0.08, "rates": {"100 °C": {"prefactor_THz": 2000.0, "log10_of_the_rate_per_second": {"r²SCAN": -1.2, "HSE06": -2.5, "DD-PBE0": -3.2, "HISS": -6.6, "HSE06, relaxed": -2.4}, "range_in_decades": 5.5, "H's_rate_over_D's": 3.6}, "250 °C": {"prefactor_THz": 670.0, "log10_of_the_rate_per_second": {"r²SCAN": 3.1, "HSE06": 2.1, "DD-PBE0": 1.6, "HISS": -0.8, "HSE06, relaxed": 2.2}, "range_in_decades": 3.9, "H's_rate_over_D's": 2.1}, "400 °C": {"prefactor_THz": 450.0, "log10_of_the_rate_per_second": {"r²SCAN": 5.5, "HSE06": 4.8, "DD-PBE0": 4.4, "HISS": 2.5, "HSE06, relaxed": 4.9}, "range_in_decades": 3.0, "H's_rate_over_D's": 1.8}}}, {"hop": "from H on metal to a hydroxyl", "saddles_on_the_way": 1, "H_moves_Å": [2.51], "film's_change": {"furthest_move": "In by 0.47 Å", "bonds_broken": "2 In–O"}, "saddle": {"its_unstable_mode_moves_most": "H", "hydrogen": [{"nearest_O_Å": 1.471, "its_metals": "In at 1.84 Å (3 O), In at 2.21 Å (5 O)", "Bader_charge_e": -0.08}], "atoms_within_3.5_Å_of_the_moving_H_xyz": "H 0.00 0.00 0.00; O -0.76 1.26 -0.08; In 0.52 -1.08 -1.39; In 1.25 1.80 0.32; O 1.25 1.43 -1.87; In -0.26 -0.18 2.74; O -1.12 -0.23 -2.61; O -1.05 -2.50 -0.88; O 0.68 1.68 2.46; In -0.84 1.98 -2.18; In -2.77 1.34 0.45; O -2.23 0.41 2.26; O -1.10 -2.07 2.52", "imaginary_wavenumber_cm⁻¹": 1166}, "end": {"hydrogen_is": "a hydroxyl", "hydrogen": [{"nearest_O_Å": 0.971, "next_O_Å": 2.33, "between_those_O_Å": 2.86, "nearest_O's_metals": "In at 2.14 Å (5 O), In at 2.20 Å (5 O), In at 2.32 Å (6 O)", "Bader_charge_e": 0.54}], "trapped_electrons": {"of_the_highest_filled_level": "In with 3 O has 33% (and gains 0.95 e), In with 5 O has 5% (and gains 0.12 e)", "closest_of_those_metals": "In–In at 3.25 Å, against 3.10 in the perfect film"}}, "end_over_the_start_eV": {"r²SCAN": 0.32, "HSE06": 0.29, "DD-PBE0": 0.32, "HISS": 0.5, "HSE06, relaxed": 0.28}, "barrier_eV": {"r²SCAN": 1.3, "HSE06": 1.34, "DD-PBE0": 1.37, "HISS": 1.52, "HSE06, relaxed": 1.33}, "barrier's_range_across_methods": {"eV": 0.22, "percent_of_their_mean": 16}, "zero-point_change_eV": -0.03, "rates": {"100 °C": {"prefactor_THz": 64.0, "log10_of_the_rate_per_second": {"r²SCAN": -3.8, "HSE06": -4.3, "DD-PBE0": -4.7, "HISS": -6.7, "HSE06, relaxed": -4.2}, "range_in_decades": 2.9, "H's_rate_over_D's": 2.7}, "250 °C": {"prefactor_THz": 33.0, "log10_of_the_rate_per_second": {"r²SCAN": 1.0, "HSE06": 0.6, "DD-PBE0": 0.3, "HISS": -1.1, "HSE06, relaxed": 0.7}, "range_in_decades": 2.1, "H's_rate_over_D's": 1.8}, "400 °C": {"prefactor_THz": 27.0, "log10_of_the_rate_per_second": {"r²SCAN": 3.7, "HSE06": 3.4, "DD-PBE0": 3.2, "HISS": 2.1, "HSE06, relaxed": 3.4}, "range_in_decades": 1.6, "H's_rate_over_D's": 1.6}}}]}], "note_on_the_runs": "A run of rough relaxations has up to four, with the time of all and the steps of the longest.", "run_times": ["rough r²SCAN relaxations of a search, in our DFT code, 9 runs (174 atoms): 383 to 2,158 s each on 4 vCPUs (AMD EPYC, Intel Xeon).", "rough r²SCAN bands, with their saddles and descents, in our DFT code, 21 runs (174 atoms): 358 to 7,059 s each on 4 vCPUs (AMD EPYC, Intel Xeon).", "r²SCAN saddle search and single point, in our DFT code, 4 runs (174 atoms): 211 to 1,175 s each on 8 vCPUs (AMD EPYC, Intel Xeon).", "single points in HSE06, DD-PBE0, HISS, with the search for lower states, in our DFT code, 6 runs (174 atoms): 45 to 86 s each on one H100.", "HSE06 saddle search and single point, in our DFT code, 3 runs (174 atoms): 32 to 40 s each on one H100.", "r²SCAN relaxation and single point, in our DFT code, 3 runs (174 atoms): 239 to 562 s each on 8 vCPUs (AMD EPYC, Intel Xeon).", "HSE06 relaxation and single point, in our DFT code, 3 runs (174 atoms): 27 to 39 s each on one H100.", "the whole cell's rough r²SCAN force constants, by finite differences, in our DFT code, 4 runs (174 atoms): 225 to 258 s each on one H100.", "single point with r²SCAN, then the RPA, in our DFT code, 2 runs (174 atoms): 103 to 109 s each on one H100."]}